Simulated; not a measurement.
{"material": "I-42m Cu₂ZnSiTe₄(001) on Fm-3m MgO(100)", "family": "junctions of semiconductors and insulators", "design": {"substrate": "MgO", "film": "Cu2ZnSiTe4", "fit": 1}, "method": "One abrupt interface between two stoichiometric slabs in vacuum, at 0 K, with the film strained to the substrate. Indices are on the axes of each space group's standard setting. Each crystal was relaxed beforehand in r²SCAN+rVV10 in VASP. The learned potential PET-MAD ranked its faces and endings, and with D3 chose the arrangement, and but for magnetic metals and some other magnets set the film's thinning and inner displacements and each slab's far face, which DFT holds as they are. r²SCAN+rVV10 in our DFT code (PAW, 480 eV, dipole correction) relaxed up to 6 Å on each side of the interface, and the same atoms of each slab alone, for up to three pairs of endings. The values are those of the pair with the highest work of separation less the cost of its two cuts, which is the potential's less what the bare slabs gain in DFT. Band edges are those of the unstrained bulk crystals in HSE06, plus any spin–orbit shift from r²SCAN in VASP, lined up by the atoms' potentials in each slab's middle, and followed to the interface along any field there.", "check_against_measurements": {"summary": "The valence offsets were compared with published measurements on 103 pairs, whatever face was measured, and the conduction offsets on 40, many of them derived from measured gaps. They were 0.91 and 0.93 eV off (root mean square). Half of the valence offsets were within 0.38 eV, but 19 missed by over 1 eV, and the worst by 3.9 eV. Sorted afterwards, those with a face that is said to be made neutral by a partly filled plane, or with a warning of a field, did no better than predicting no change, and those with a gap of over 6 eV were about 1.2 eV off. The work and the dipole are unchecked. About a fifth of the library was added after this comparison: most of its magnets, ordered alloys and semimetals, every crystal of over 24 atoms, and those with Pr, Nd or a noble gas.", "properties": {"valence offset": {"bar": "missed, with a mean error in a change of 0.92 eV, against a bar of 0.35 and 1.76 for predicting no change", "least_change_taken_as_resolved": "0.95 eV"}, "conduction offset": {"bar": "missed, with a mean error in a change of 0.70 eV, against a bar of 0.35 and 1.42 for predicting no change", "least_change_taken_as_resolved": "0.95 eV"}}}, "warnings": ["Nothing tests how far the two crystals would react in time, or whether this interface could be grown. Other faces, endings or oxygen contents can give very different values."], "caution": "Some of these results are doubtful; see the notes after them.", "substrate": {"formula": "MgO", "space_group": "Fm-3m", "lattice_lengths_A": [4.185, 4.185, 4.185], "face": "(100)", "cells_in_the_ending": 1, "outer_planes_before_relaxing": "MgO, MgO at 2.1 Å", "on_the_relaxed_bare_face": "each element's outermost atom lies at a depth of 0.0 Å for O and 0.0 Å for Mg", "hse06_gap_eV": 6.69, "r2scan_rvv10_gap_without_spin_orbit_coupling_eV": 5.78, "spin_orbit_coupling_included": false, "bare_ionisation_energy_eV": 6.3, "bare_electron_affinity_eV": -0.39}, "film": {"formula": "Cu2ZnSiTe4", "space_group": "I-42m", "lattice_lengths_A": [5.952, 5.952, 11.845], "face": "(001)", "cells_in_the_ending": 1, "outer_planes_before_relaxing": "Cu, Te₂ at 1.4 Å, ZnSi at 3.0 Å (the cut goes through a plane of Cu₂, and leaves it partly filled, with Cu)", "on_the_relaxed_bare_face": "each element's outermost atom lies at a depth of 0.0 Å for Cu, 0.2 Å for Te, 1.7 Å for Zn and 1.8 Å for Si", "note": "The lattice lengths are the unstrained crystal's, and the bare levels the strained film's.", "hse06_gap_eV": 0.88, "r2scan_rvv10_gap_without_spin_orbit_coupling_eV": 0.5, "spin_orbit_coupling_included": true, "bare_ionisation_energy_eV": 4.69, "bare_electron_affinity_eV": 3.81}, "fit": "1 cell of Cu₂ZnSiTe₄(001) on 4 of MgO(100), with [100] along [011], in 35.0 Å² and 104 atoms; the film is strained by −0.6% and −0.6% in the plane and +0.8% along its normal", "values": {"valence_offset_eV": 2.68, "conduction_offset_eV": -3.14, "work_of_separation_J_per_m2": 0.59, "shortest_distance_across_A": 2.04, "interface_dipole_eV": 1.07, "alignment": "straddling (type I), with the lower conduction edge in Cu₂ZnSiTe₄ and the higher valence edge in Cu₂ZnSiTe₄"}, "standard_errors": {}, "definitions": {"valence_offset_eV": "The film's valence edge less the substrate's.", "conduction_offset_eV": "The film's conduction edge less the substrate's.", "work_of_separation_J_per_m2": "The energy to part the interface into two relaxed slabs, with the film still strained.", "shortest_distance_across_A": "The shortest distance between an atom of the substrate and one of the film.", "interface_dipole_eV": "How far joining raises the film's levels against the substrate's, from where a common vacuum level puts them."}, "search": ["the learned potential PET-MAD, with D3's dispersion, relaxed 32 placings, and has a work of separation of 0.69 J/m² for this one", "MgO ends, before relaxing and in one cell of its face, in MgO, MgO at 2.1 Å", "Cu₂ZnSiTe₄ ends, before relaxing and in one cell of its face, in Cu, Te₂ at 1.4 Å, ZnSi at 3.0 Å (the cut goes through a plane of Cu₂, and leaves it partly filled, with Cu)"], "other_endings": [], "bonding": "shortest distance across 2.04 Å (Cu–O, the film's atom first); contacts within 1.17 times their covalent radii and 0.7 Å of both atoms' shortest: Cu–O 2.9 per nm² at 2.04 Å, Te–Mg 5.7 per nm² at 3.17–3.18 Å", "structure": {"cell_A": [[5.918, 0.0, 0.0], [0.0, 5.918, 0.0], [0.0, 0.0, 56.0]], "symbols": "Mg O Mg O Mg O Mg O Mg O Mg O Mg O Mg O Mg O Mg O Mg O Mg O Mg O Mg O Mg O Mg O Mg O Mg O Mg O Mg O Mg O Mg O Mg O Mg O Mg O Mg O Mg O Mg O Mg O Mg O Mg O Mg O Mg O Mg O Mg O Mg O Cu Te Te Zn Si Te Te Cu Cu Te Te Zn Si Te Te Cu Cu Te Te Zn Si Te Te Cu Cu Te Te Zn Si Te Te Cu", "substrate_atoms": 72, "positions_from_the_learned_potential_A": [[5.92, 5.92, 7.48], [1.48, 1.48, 7.47], [1.48, 1.48, 9.57], [5.92, 5.92, 9.59], [2.96, 2.96, 11.67], [1.48, 1.48, 11.68], [1.48, 1.48, 13.77], [0.0, 2.96, 13.77], [0.0, 0.0, 15.86], [1.48, 1.48, 15.86], [1.48, 1.48, 17.95], [2.96, 0.0, 17.95], [0.0, 0.0, 20.05], [1.48, 1.48, 20.03], [1.48, 1.48, 22.15], [5.92, 0.01, 22.12], [0.02, 5.89, 24.22], [1.48, 1.48, 24.23], [5.92, 2.96, 7.48], [1.48, 4.44, 7.47], [1.48, 4.44, 9.57], [5.92, 2.96, 9.59], [2.96, 5.92, 11.67], [1.48, 4.44, 11.68], [1.48, 4.44, 13.77], [0.0, 5.92, 13.77], [0.0, 2.96, 15.86], [1.48, 4.44, 15.86], [1.48, 4.44, 17.95], [2.96, 2.96, 17.95], [0.0, 2.96, 20.06], [1.48, 4.44, 20.04], [1.48, 4.44, 22.14], [5.92, 2.95, 22.13], [0.02, 2.99, 24.28], [1.48, 4.44, 24.19], [2.96, 5.92, 7.48], [4.44, 1.48, 7.47], [4.44, 1.48, 9.57], [2.96, 5.92, 9.59], [5.92, 2.96, 11.67], [4.44, 1.48, 11.68], [4.44, 1.48, 13.77], [2.96, 2.96, 13.77], [2.96, 0.0, 15.86], [4.44, 1.48, 15.86], [4.44, 1.48, 17.95], [5.92, 0.0, 17.95], [2.96, 0.0, 20.06], [4.44, 1.48, 20.03], [4.44, 1.48, 22.14], [2.97, 0.01, 22.13], [2.95, 5.89, 24.28], [4.44, 1.48, 24.28], [2.96, 2.96, 7.48], [4.44, 4.44, 7.47], [4.44, 4.44, 9.57], [2.96, 2.96, 9.59], [5.92, 5.92, 11.67], [4.44, 4.44, 11.68], [4.44, 4.44, 13.77], [2.96, 5.92, 13.77], [2.96, 2.96, 15.86], [4.44, 4.44, 15.86], [4.44, 4.44, 17.95], [5.92, 2.96, 17.95], [2.96, 2.96, 20.05], [4.44, 4.44, 20.03], [4.44, 4.44, 22.15], [2.97, 2.95, 22.12], [2.94, 2.98, 24.23], [4.44, 4.44, 24.2], [1.48, 4.43, 48.53], [5.81, 0.28, 48.38], [3.08, 2.67, 48.38], [4.45, 4.43, 46.87], [1.5, 1.47, 46.79], [0.06, 2.92, 45.26], [2.93, 0.01, 45.26], [4.45, 1.47, 43.82], [1.49, 4.43, 43.82], [3.01, 2.99, 42.38], [5.89, 5.86, 42.38], [1.5, 1.46, 40.84], [4.46, 4.42, 40.83], [3.02, 5.86, 39.29], [5.89, 2.99, 39.29], [1.49, 4.43, 37.85], [4.45, 1.47, 37.85], [0.05, 0.03, 36.41], [2.93, 2.9, 36.41], [4.46, 4.42, 34.87], [1.5, 1.46, 34.87], [0.07, 2.9, 33.32], [2.93, 0.03, 33.32], [4.45, 1.47, 31.88], [1.49, 4.43, 31.89], [3.02, 2.99, 30.44], [5.88, 5.87, 30.44], [1.49, 1.47, 28.9], [4.45, 4.43, 28.9], [2.89, 5.74, 27.38], [0.1, 3.12, 27.37], [4.44, 1.48, 26.37]], "relaxed_positions_A": [[5.92, 5.92, 7.48], [1.48, 1.48, 7.47], [1.48, 1.48, 9.57], [5.92, 5.92, 9.59], [2.96, 2.96, 11.67], [1.48, 1.48, 11.68], [1.48, 1.48, 13.77], [0.0, 2.96, 13.77], [0.0, 0.0, 15.86], [1.48, 1.48, 15.86], [1.48, 1.48, 17.95], [2.96, 0.0, 17.95], [-0.0, 0.0, 20.05], [1.48, 1.48, 20.05], [1.48, 1.48, 22.17], [5.91, 0.01, 22.15], [0.03, 5.89, 24.24], [1.48, 1.48, 24.27], [5.92, 2.96, 7.48], [1.48, 4.44, 7.47], [1.48, 4.44, 9.57], [5.92, 2.96, 9.59], [2.96, 5.92, 11.67], [1.48, 4.44, 11.68], [1.48, 4.44, 13.77], [0.0, 5.92, 13.77], [0.0, 2.96, 15.86], [1.48, 4.44, 15.86], [1.48, 4.44, 17.95], [2.96, 2.96, 17.95], [-0.0, 2.96, 20.06], [1.48, 4.44, 20.06], [1.48, 4.44, 22.15], [5.91, 2.95, 22.15], [0.02, 2.99, 24.28], [1.48, 4.44, 24.22], [2.96, 5.92, 7.48], [4.44, 1.48, 7.47], [4.44, 1.48, 9.57], [2.96, 5.92, 9.59], [5.92, 2.96, 11.67], [4.44, 1.48, 11.68], [4.44, 1.48, 13.77], [2.96, 2.96, 13.77], [2.96, 0.0, 15.86], [4.44, 1.48, 15.86], [4.44, 1.48, 17.95], [5.92, 0.0, 17.95], [2.96, 0.0, 20.06], [4.44, 1.48, 20.05], [4.44, 1.48, 22.15], [2.97, 0.01, 22.15], [2.94, 5.89, 24.28], [4.44, 1.48, 24.35], [2.96, 2.96, 7.48], [4.44, 4.44, 7.47], [4.44, 4.44, 9.57], [2.96, 2.96, 9.59], [5.92, 5.92, 11.67], [4.44, 4.44, 11.68], [4.44, 4.44, 13.77], [2.96, 5.92, 13.77], [2.96, 2.96, 15.86], [4.44, 4.44, 15.86], [4.44, 4.44, 17.95], [5.92, 2.96, 17.95], [2.96, 2.96, 20.05], [4.44, 4.44, 20.05], [4.44, 4.44, 22.16], [2.97, 2.95, 22.15], [2.93, 2.99, 24.24], [4.44, 4.44, 24.23], [1.47, 4.43, 48.6], [5.8, 0.29, 48.45], [3.08, 2.67, 48.46], [4.45, 4.43, 46.95], [1.49, 1.47, 46.87], [0.06, 2.93, 45.33], [2.92, 0.02, 45.33], [4.44, 1.48, 43.89], [1.49, 4.43, 43.9], [3.01, 3.0, 42.45], [5.88, 5.86, 42.45], [1.49, 1.47, 40.91], [4.45, 4.43, 40.91], [3.02, 5.87, 39.36], [5.89, 2.99, 39.37], [1.49, 4.44, 37.92], [4.45, 1.48, 37.93], [0.05, 0.04, 36.48], [2.92, 2.91, 36.49], [4.45, 4.43, 34.94], [1.49, 1.47, 34.94], [0.06, 2.91, 33.4], [2.93, 0.03, 33.4], [4.44, 1.48, 31.96], [1.49, 4.43, 31.96], [3.01, 2.99, 30.53], [5.88, 5.87, 30.53], [1.49, 1.47, 28.98], [4.45, 4.43, 28.99], [2.91, 5.75, 27.45], [0.07, 3.12, 27.45], [4.44, 1.48, 26.39]], "largest_force_eV_per_A": 0.058}, "notes_on_the_results": {"known_limit": "Our DFT code often warns that a k-mesh, which is shifted off Γ, lacks the crystal's symmetry. For 107 bulk crystals with that warning, the HSE06 gaps were within 0.1 eV of VASP's. Its effect on the slabs is untested. ", "warnings": ["Cu₂ZnSiTe₄'s bare levels, and so the dipole, are those of its partly filled plane, and may be far from a real surface's. So may the line-up, where the crystals hardly bond.", "Alone, the slab of Cu₂ZnSiTe₄ has rearranged, moving an atom of Cu by 1.2 Å. Its bare levels are that slab's, and the work is measured against it."]}, "run_times": ["structure search with the learned potential PET-MAD and D3 (104 atoms): 156 s on 16 vCPUs (AMD EPYC).", "r²SCAN+rVV10 potentials and edges of a bulk crystal in our DFT code, 2 runs (2 to 8 atoms): 6 to 8 s each on 16 vCPUs (AMD EPYC, Intel Xeon).", "HSE06 band edges of a bulk crystal in our DFT code, 2 runs (2 to 8 atoms): 4 to 17 s each on 16 vCPUs (AMD EPYC).", "r²SCAN+rVV10 relaxation of a slab in our DFT code, 3 runs (32 to 104 atoms): 53 to 1,488 s each on 16 vCPUs (AMD EPYC, Intel Xeon).", "r²SCAN+rVV10 single point of a slab in our DFT code, 3 runs (32 to 104 atoms): 23 to 108 s each on 16 vCPUs (AMD EPYC, Intel Xeon)."]}